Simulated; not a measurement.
{"formula": "Fr3Hg2Cl7", "space_group": "I4/mmm", "property": "relaxed structure and formation energy", "method": {"name": "r²SCAN+rVV10", "program": "dft", "known_error": "On compounds with a large volume per atom in our tests, it missed measured formation enthalpies by 0.06 eV per atom and volumes by 1.7% on average."}, "notes": ["A learned potential took the relaxation's first steps, and DFT finished it. No distortion of lower symmetry was looked for, except any that an order of spins or orbitals brings, so the crystal may be unstable against one.", "The values with spin–orbit coupling rest on a further run, with no atom moved. All the others leave it out.", "The hull is built from a list of measured and predicted phases of these elements, in the same method. Most of those were relaxed by a learned potential and then loosely by DFT, which in a few left the potential's cell as it was.", "A label such as Fr1 counts that element's sites, in the structure's order.", "The formation energy is relative to bcc Fr (a calculated form, as the solid has never been made), solid Hg and Cl₂ molecules.", "Our list of phases has no other structure of this formula, so none was compared.", "Nearly all the compounds of Fr from which the hull is built are copies of like elements' compounds, so a missing competing phase is likelier than usual.", "Francium has no stable isotope, so this crystal is radioactive."], "caution": "Some of these results are doubtful; see the notes after them.", "values": {"formation_energy_eV_per_atom": -1.614, "energy_above_hull_meV_per_atom": 1, "band_gap_eV": 0.89, "gap_is_direct": false, "least_direct_gap_eV": 2.03, "density_g_per_cm3": 5.58, "volume_Å3_per_atom": 32.68, "magnetic_order": "none", "formation_energy_with_spin_orbit_eV_per_atom": -1.608, "band_gap_with_spin_orbit_eV": 0.83, "least_direct_gap_with_spin_orbit_eV": 1.9, "dimensions_of_bonding": 3, "is_polar": false, "nearest_neighbours_Å": {"Hg–Cl": 2.6, "Fr–Cl": 3.52}, "neighbours": {"Fr1": "12 Cl (8 at 3.70 and 4 at 3.77 Å) [FrCl₁₂ cuboctahedron]", "Fr2": "9 Cl (1 at 3.52, 4 at 3.59 and 4 at 3.79 Å)", "Hg": "6 Cl (1 at 2.60 and 5 at 2.67 Å) [HgCl₆ octahedron]", "Cl1": "2 Hg at 2.67 Å (180° apart) and 4 Fr at 3.77 Å", "Cl2": "1 Hg at 2.60 Å and 5 Fr (1 at 3.52 and 4 at 3.79 Å)", "Cl3": "2 Hg at 2.67 Å (175° apart) and 4 Fr (2 at 3.59 and 2 at 3.70 Å)"}, "lowest_mixture_of_other_formulas": [{"formula": "Fr2HgCl4", "space_group": "I4/mmm", "share_of_atoms": 0.583, "formation_energy_eV_per_atom": -1.709, "structure_is_by_analogy": true}, {"formula": "FrHgCl3", "space_group": "P3_2", "share_of_atoms": 0.417, "formation_energy_eV_per_atom": -1.484, "structure_is_by_analogy": true}], "energy_above_that_mixture_meV_per_atom": 1}, "structure": {"cell": {"a": 5.339, "c": 27.52}, "sites": [["Fr", "2a", 0, 0, 0], ["Fr", "4e", 0, 0, 0.1806], ["Hg", "4e", 0, 0, 0.4029], ["Cl", "2b", 0, 0, 0.5], ["Cl", "4e", 0, 0, 0.3084], ["Cl", "8g", 0, 0.5, 0.0932]], "relaxed_in": "r²SCAN+rVV10", "before_relaxation": {"source": "a guess, made by putting other elements into another crystal's structure, with its cell estimated from like compounds, by learned potentials and a fit to DFT's volumes", "space_group": "I4/mmm", "cell": {"a": 5.458, "c": 27.6}, "sites": [["Fr", "2a", 0, 0, 0], ["Fr", "4e", 0, 0, 0.1775], ["Hg", "4e", 0, 0, 0.4017], ["Cl", "2b", 0, 0, 0.5], ["Cl", "4e", 0, 0, 0.3061], ["Cl", "8g", 0, 0.5, 0.0928]]}}, "notes_on_the_results": {"notes": ["Through its 6 Cl, Hg shares corners with 5 Hg (Hg–Cl–Hg 175 to 180°). That count leaves out Fr.", "The relaxed crystal is itself among the listed phases, one built by analogy with a form of Cs₃Hg₂Cl₇.", "No moments survive from a start with parallel spins.", "The band gap is indirect, from the zone-boundary point k = (0.5, 0.5, 0.5) to Γ. The least direct gap lies at Γ. Here k is in the reciprocal axes of the conventional cell.", "At its size, the gap in r²SCAN+rVV10 is typically 20 to 40% too narrow, by our tests, and can be under half the real one."]}, "run_times": {"relaxation_and_ground_state": ["The learned potential PET-MAD, first guess at the structure, which DFT may not use (12 atoms): 10 s on 4 vCPUs (AMD EPYC).", "r²SCAN+rVV10 single point, 3 runs (12 atoms): from 40 s (49 k-points) to 60 s (25 k-points, spin-polarised) on 4 vCPUs (Intel Xeon), summing to 2.5 min.", "r²SCAN+rVV10 relaxation (12 atoms, 25 k-points, 6 steps): 2.5 min on 4 vCPUs (Intel Xeon).", "r²SCAN+rVV10 single point with band energies (12 atoms, 64 k-points, bands at 51 k-points): 20 s on 16 vCPUs (Intel Xeon).", "r²SCAN+rVV10 single point with band energies (12 atoms, 64 k-points, bands at 14 k-points): 51 s on 4 vCPUs (Intel Xeon).", "r²SCAN+rVV10+SOC single point with band energies (12 atoms, 49 k-points, bands at 8 k-points): 61 s on 16 vCPUs (Intel Xeon).", "Together these used 46 vCPU-minutes."]}}